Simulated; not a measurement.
{"material": "P6₃/mmc SrCuAs(10-12) on P2₁/c XeF₄(10-2)", "family": "junctions of semiconductors and insulators", "design": {"substrate": "XeF4", "film": "SrCuAs", "fit": 1}, "method": "Our DFT code. r²SCAN+rVV10 with PAW at 480 eV and a dipole correction, on two stoichiometric slabs that meet at one interface, in vacuum. A metal's slab is about 12 Å thick, and another's about 18 to 22 Å, or less in the densest crystals. The learned potential PET-MAD, with D3, thins the strained film, relaxes each slab's far face, and searches the placings of a few stored endings. It moves a magnetic metal, and some other magnets, only as a whole, and those thin as a usual metal does. For up to three pairs of endings, DFT then relaxes up to 6 Å on each side of the interface, with the rest of the film rigid, and the same atoms of each slab alone. The values are those of the pair with the highest work of separation less the cost of its two cuts, which is the potential's less what the bare slabs gain in DFT. Band edges are the unstrained bulk crystals' in HSE06, plus spin–orbit shifts from r²SCAN in VASP where an element is as heavy as Cu (in a magnet, only with Se, Br, Te or I). They are lined up by the atoms' potentials in each slab's middle, and followed to the interface along any field there. Where a metal's carriers enter r²SCAN's own bands, they are read just behind the relaxed atoms. The crystals were relaxed once beforehand in VASP's r²SCAN+rVV10, and PET-MAD ranked their faces.", "check_against_measurements": {"summary": "The valence offsets were compared with published measurements on 103 pairs, whatever face was measured, and the conduction offsets on 40, many of them derived from measured gaps. They were 0.91 and 0.93 eV off (root mean square). Half of the valence offsets were within 0.38 eV, but 19 missed by over 1 eV, and the worst by 3.9 eV. Sorted afterwards, those with a face that is said to be made neutral by a partly filled plane, or with a warning of a field, did no better than predicting no change, and those with a gap of over 6 eV were about 1.2 eV off. The work and the dipole are unchecked. About a fifth of the library was added after this comparison: most of its magnets, ordered alloys and semimetals, every crystal of over 24 atoms, and those with Pr, Nd or a noble gas.", "properties": {"valence offset": {"bar": "missed, with a mean error in a change of 0.92 eV, against a bar of 0.35 and 1.76 for predicting no change", "least_change_taken_as_resolved": "0.95 eV"}, "conduction offset": {"bar": "missed, with a mean error in a change of 0.70 eV, against a bar of 0.35 and 1.42 for predicting no change", "least_change_taken_as_resolved": "0.95 eV"}}}, "no_result": "In the learned potential PET-MAD the two crystals' atoms mix at once, so the search found no abrupt interface.", "run_times": ["r²SCAN+rVV10 potentials and edges of a bulk crystal in our DFT code, 2 runs (6 to 10 atoms): 8 to 11 s each on 16 vCPUs (AMD EPYC).", "HSE06 band edges of a bulk crystal in our DFT code, 2 runs (6 to 10 atoms): 10 s each on 16 vCPUs (AMD EPYC)."]}